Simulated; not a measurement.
{"series": "Reactions of H2O, by its H–OH, at models of a dielectric's sites", "what_changes": "the site", "about": "These values are gathered from the members' own records, and the series may have further members that aren't given here. A pair of members is compared in the methods that have both. The methods disagree on it if two put it in opposite orders, each by more than any stated margin, and it's otherwise too close to tell if one is within that margin. Signs are counted likewise. A percentage is null where the mean size is within the margin. Agreement between methods doesn't show that they're right.", "quantities": [{"quantity": "the reaction's enthalpy at 298 K, in kJ/mol", "methods_and_checks": ["Single points in def2-TZVPD in PySCF, on ωB97X-D3(BJ) structures (or in a few cases ωB97X-V's) that the learned potential OrbMol-v2 proposed, with harmonic thermal terms. Each is one reaction of free molecules in the gas, which was listed by rule, and the pair may react faster in another way. Against measurements on small molecules, ωB97M-V missed three of our five marks. Its reaction enthalpies are off by 7 kJ/mol on average (8%) in 27 cases with no transition metal, which passed, and by 20 (24%) in 14 with one, which missed. Its 16 rates of abstraction are off threefold on average, which passed. Its 12 other rates are off twentyfold, and their changes between like cases by 106%, which missed. The worst are its only two of transition metals: Ti(NMe2)4 with NH3 is ten million times too slow, for no known reason, and Fe(CO)4 with H2, which changes spin, 20,000 times too fast. Its 20 activation energies are off by 7 kJ/mol (42%), which missed. In that order CCSD(T), which lacks that Ti case, is off by 6%, 16%, elevenfold, eightfold and 21%. Four more cases have no calculated rate. Nearly all the rates are of silanes and germanes, and none is of Mo, W, Ru, Rh or Ir, nor of an exchange between centres, a silylation, an addition to an oxo or a transfer of O. The second reactant is a small molecule that stands for one site of a surface, and its other groups only cap the bonds that would go on into the solid. It's free in the gas, so it lacks the solid's stiffness, crowding and neighbouring sites, and a cap that bends round and binds can set a value or a trend. Each molecule is taken as a monomer, though some dimerise, as many of Al's do. No site's model was checked against a measurement on a surface. So a small difference between two sites may be chance."], "members": [{"member": "a carbosilane ring of two Si (a low-k SiOCH, as cyclo[CH2SiH2CH2SiH2]), at its Si–C: H2O + cyclo[CH2SiH2CH2SiH2] → CH3SiH2CH2SiH2OH", "ωB97M-V": -173.0, "PW6B95-D3(BJ)": -166.4, "PBE0-D3(BJ)": -165.6, "r²SCAN-D4": -175.4}, {"member": "a chloride (silica, as SiCl(OSiH3)3), at its Si–Cl: H2O + SiCl(OSiH3)3 → HCl + Si(OH)(OSiH3)3", "ωB97M-V": -13.7, "PW6B95-D3(BJ)": -12.2, "PBE0-D3(BJ)": -8.3, "r²SCAN-D4": -13.7}, {"member": "a fluoride (silica, as SiF(OSiH3)3), at its Si–F: H2O + SiF(OSiH3)3 → HF + Si(OH)(OSiH3)3", "ωB97M-V": 38.9, "PW6B95-D3(BJ)": 41.1, "PBE0-D3(BJ)": 38.1, "r²SCAN-D4": 40.6}, {"member": "a hydride (silica, as SiH(OSiH3)3), at its Si–H: H2O + SiH(OSiH3)3 → H2 + Si(OH)(OSiH3)3", "ωB97M-V": -106.8, "PW6B95-D3(BJ)": -103.7, "PBE0-D3(BJ)": -99.7, "r²SCAN-D4": -114.0}, {"member": "a hydride on nitride (silicon nitride, as SiH(NH2)3), at its Si–H: H2O + SiH(NH2)3 → H2 + Si(OH)(NH2)3", "ωB97M-V": -108.7, "PW6B95-D3(BJ)": -107.2, "PBE0-D3(BJ)": -101.2, "r²SCAN-D4": -114.1}, {"member": "a methoxy group (silica, as Si(OCH3)(OSiH3)3), at its C–OSi(OSiH3)3: H2O + Si(OCH3)(OSiH3)3 → Si(OH)(OSiH3)3 + CH3OH", "ωB97M-V": 5.6, "PW6B95-D3(BJ)": 4.7, "PBE0-D3(BJ)": 4.8, "r²SCAN-D4": 4.7}, {"member": "a methoxy group (silica, as Si(OCH3)(OSiH3)3), at its Si–OCH3: H2O + Si(OCH3)(OSiH3)3 → CH3OH + Si(OH)(OSiH3)3", "ωB97M-V": 5.6, "PW6B95-D3(BJ)": 4.7, "PBE0-D3(BJ)": 4.8, "r²SCAN-D4": 4.7}, {"member": "a methyl (a low-k SiOCH, as Si(CH3)(OSiH3)3), at its Si–CH3: H2O + Si(CH3)(OSiH3)3 → CH4 + Si(OH)(OSiH3)3", "ωB97M-V": -104.8, "PW6B95-D3(BJ)": -105.0, "PBE0-D3(BJ)": -98.7, "r²SCAN-D4": -109.8}, {"member": "a silanone, which is an Si=O (silica, as Si(O)(OSiH3)2), at its Si–O: H2O + Si(O)(OSiH3)2 → Si(OH)2(OSiH3)2", "ωB97M-V": -298.3, "PW6B95-D3(BJ)": -293.6, "PBE0-D3(BJ)": -298.0, "r²SCAN-D4": -297.2}, {"member": "a silazane ring of two Si (silicon nitride, as cyclo[NHSiH2NHSiH2]), at its Si–N: H2O + cyclo[NHSiH2NHSiH2] → NH2SiH2NHSiH2OH", "note": "Its own record has doubts.", "ωB97M-V": -133.6, "PW6B95-D3(BJ)": -125.3, "PBE0-D3(BJ)": -131.8, "r²SCAN-D4": -139.0}, {"member": "a siloxane ring of four Si (silica, as cyclo[OSiH2OSiH2OSiH2OSiH2]), at its Si–O: H2O + cyclo[OSiH2OSiH2OSiH2OSiH2] → HOSiH2OSiH2OSiH2OSiH2OH", "ωB97M-V": -6.0, "PW6B95-D3(BJ)": -6.6, "PBE0-D3(BJ)": -6.0, "r²SCAN-D4": -6.7}, {"member": "a siloxane ring of three Si (silica, as cyclo[OSiH2OSiH2OSiH2]), at its Si–O: H2O + cyclo[OSiH2OSiH2OSiH2] → HOSiH2OSiH2OSiH2OH", "ωB97M-V": -20.7, "PW6B95-D3(BJ)": -16.8, "PBE0-D3(BJ)": -22.1, "r²SCAN-D4": -24.0}, {"member": "a siloxane ring of two Si (silica, as cyclo[OSiH2OSiH2]), at its Si–O: H2O + cyclo[OSiH2OSiH2] → HOSiH2OSiH2OH", "ωB97M-V": -123.1, "PW6B95-D3(BJ)": -117.1, "PBE0-D3(BJ)": -121.8, "r²SCAN-D4": -126.1}, {"member": "an amino group (silicon nitride, as Si(NH2)4), at its Si–NH2: H2O + Si(NH2)4 → NH3 + Si(OH)(NH2)3", "ωB97M-V": -44.4, "PW6B95-D3(BJ)": -45.6, "PBE0-D3(BJ)": -42.1, "r²SCAN-D4": -46.7}, {"member": "an amino group on oxide (silicon oxynitride, as Si(NH2)(OSiH3)3), at its Si–NH2: H2O + Si(NH2)(OSiH3)3 → NH3 + Si(OH)(OSiH3)3", "ωB97M-V": -42.6, "PW6B95-D3(BJ)": -43.5, "PBE0-D3(BJ)": -39.9, "r²SCAN-D4": -45.5}, {"member": "an oxygen vacancy, which is an Si–Si bond (silica, as Si(OH)3(Si(OH)3)), at its Si–Si(OH)3: H2O + Si(OH)3(Si(OH)3) → SiH(OH)3 + Si(OH)4", "ωB97M-V": -140.8, "PW6B95-D3(BJ)": -133.6, "PBE0-D3(BJ)": -122.7, "r²SCAN-D4": -136.7}], "agreement": {"margin": 4.0, "all methods": {"on_each_member's_sign": {"agree": 16, "disagree": 0}, "on_each_pair's_order": {"agree": 112, "disagree": 1, "too_close_to_tell": 7}}, "PW6B95-D3(BJ) against ωB97M-V": {"on_each_member's_sign": {"agree": 16, "disagree": 0}, "on_each_pair's_order": {"agree": 115, "disagree": 0, "too_close_to_tell": 5}, "mean_difference": 2.52, "mean_absolute_difference_as_percent_of_the_mean_size": 3.6, "mean_absolute_difference_in_changes_between_members_as_percent_of_their_mean_size": 3.9}, "PBE0-D3(BJ) against ωB97M-V": {"on_each_member's_sign": {"agree": 16, "disagree": 0}, "on_each_pair's_order": {"agree": 112, "disagree": 1, "too_close_to_tell": 7}, "mean_difference": 3.51, "mean_absolute_difference_as_percent_of_the_mean_size": 4.7, "mean_absolute_difference_in_changes_between_members_as_percent_of_their_mean_size": 5.5}, "r²SCAN-D4 against ωB97M-V": {"on_each_member's_sign": {"agree": 16, "disagree": 0}, "on_each_pair's_order": {"agree": 114, "disagree": 0, "too_close_to_tell": 6}, "mean_difference": -2.03, "mean_absolute_difference_as_percent_of_the_mean_size": 3.4, "mean_absolute_difference_in_changes_between_members_as_percent_of_their_mean_size": 3.6}}}, {"quantity": "the enthalpy of the fastest path's highest saddle over the free reactants at 298 K, in kJ/mol", "methods_and_checks": ["Single points in def2-TZVPD in PySCF, on ωB97X-D3(BJ) structures (or in a few cases ωB97X-V's) that the learned potential OrbMol-v2 proposed, with harmonic thermal terms. Each is one reaction of free molecules in the gas, which was listed by rule, and the pair may react faster in another way. Against measurements on small molecules, ωB97M-V missed three of our five marks. Its reaction enthalpies are off by 7 kJ/mol on average (8%) in 27 cases with no transition metal, which passed, and by 20 (24%) in 14 with one, which missed. Its 16 rates of abstraction are off threefold on average, which passed. Its 12 other rates are off twentyfold, and their changes between like cases by 106%, which missed. The worst are its only two of transition metals: Ti(NMe2)4 with NH3 is ten million times too slow, for no known reason, and Fe(CO)4 with H2, which changes spin, 20,000 times too fast. Its 20 activation energies are off by 7 kJ/mol (42%), which missed. In that order CCSD(T), which lacks that Ti case, is off by 6%, 16%, elevenfold, eightfold and 21%. Four more cases have no calculated rate. Nearly all the rates are of silanes and germanes, and none is of Mo, W, Ru, Rh or Ir, nor of an exchange between centres, a silylation, an addition to an oxo or a transfer of O. The second reactant is a small molecule that stands for one site of a surface, and its other groups only cap the bonds that would go on into the solid. It's free in the gas, so it lacks the solid's stiffness, crowding and neighbouring sites, and a cap that bends round and binds can set a value or a trend. Each molecule is taken as a monomer, though some dimerise, as many of Al's do. No site's model was checked against a measurement on a surface. So a small difference between two sites may be chance."], "members": [{"member": "a carbosilane ring of two Si (a low-k SiOCH, as cyclo[CH2SiH2CH2SiH2]), at its Si–C: H2O + cyclo[CH2SiH2CH2SiH2] → CH3SiH2CH2SiH2OH", "ωB97M-V": 125.8, "PW6B95-D3(BJ)": 126.7, "PBE0-D3(BJ)": 120.0, "r²SCAN-D4": 115.5}, {"member": "a chloride (silica, as SiCl(OSiH3)3), at its Si–Cl: H2O + SiCl(OSiH3)3 → HCl + Si(OH)(OSiH3)3", "ωB97M-V": 63.4, "PW6B95-D3(BJ)": 62.9, "PBE0-D3(BJ)": 65.1, "r²SCAN-D4": 62.5}, {"member": "a fluoride (silica, as SiF(OSiH3)3), at its Si–F: H2O + SiF(OSiH3)3 → HF + Si(OH)(OSiH3)3", "ωB97M-V": 97.8, "PW6B95-D3(BJ)": 101.1, "PBE0-D3(BJ)": 99.6, "r²SCAN-D4": 92.5}, {"member": "a hydride (silica, as SiH(OSiH3)3), at its Si–H: H2O + SiH(OSiH3)3 → H2 + Si(OH)(OSiH3)3", "ωB97M-V": 131.6, "PW6B95-D3(BJ)": 134.4, "PBE0-D3(BJ)": 125.8, "r²SCAN-D4": 117.5}, {"member": "a hydride on nitride (silicon nitride, as SiH(NH2)3), at its Si–H: H2O + SiH(NH2)3 → H2 + Si(OH)(NH2)3", "ωB97M-V": 115.7, "PW6B95-D3(BJ)": 117.1, "PBE0-D3(BJ)": 110.0, "r²SCAN-D4": 103.1}, {"member": "a methoxy group (silica, as Si(OCH3)(OSiH3)3), at its C–OSi(OSiH3)3: H2O + Si(OCH3)(OSiH3)3 → Si(OH)(OSiH3)3 + CH3OH", "ωB97M-V": 275.0, "PW6B95-D3(BJ)": 274.6, "PBE0-D3(BJ)": 274.1, "r²SCAN-D4": 259.6}, {"member": "a methoxy group (silica, as Si(OCH3)(OSiH3)3), at its Si–OCH3: H2O + Si(OCH3)(OSiH3)3 → CH3OH + Si(OH)(OSiH3)3", "ωB97M-V": 79.0, "PW6B95-D3(BJ)": 79.8, "PBE0-D3(BJ)": 76.3, "r²SCAN-D4": 71.7}, {"member": "a methyl (a low-k SiOCH, as Si(CH3)(OSiH3)3), at its Si–CH3: H2O + Si(CH3)(OSiH3)3 → CH4 + Si(OH)(OSiH3)3", "ωB97M-V": 169.2, "PW6B95-D3(BJ)": 170.1, "PBE0-D3(BJ)": 162.4, "r²SCAN-D4": 152.8}, {"member": "a silanone, which is an Si=O (silica, as Si(O)(OSiH3)2), at its Si–O: H2O + Si(O)(OSiH3)2 → Si(OH)2(OSiH3)2", "note": "Its path has no saddle, so no barrier was found beyond the reaction's own enthalpy."}, {"member": "a silazane ring of two Si (silicon nitride, as cyclo[NHSiH2NHSiH2]), at its Si–N: H2O + cyclo[NHSiH2NHSiH2] → NH2SiH2NHSiH2OH", "note": "Its own record has doubts.", "ωB97M-V": 51.1, "PW6B95-D3(BJ)": 52.3, "PBE0-D3(BJ)": 44.0, "r²SCAN-D4": 39.7}, {"member": "a siloxane ring of four Si (silica, as cyclo[OSiH2OSiH2OSiH2OSiH2]), at its Si–O: H2O + cyclo[OSiH2OSiH2OSiH2OSiH2] → HOSiH2OSiH2OSiH2OSiH2OH", "ωB97M-V": 103.4, "PW6B95-D3(BJ)": 103.7, "PBE0-D3(BJ)": 98.6, "r²SCAN-D4": 96.9}, {"member": "a siloxane ring of three Si (silica, as cyclo[OSiH2OSiH2OSiH2]), at its Si–O: H2O + cyclo[OSiH2OSiH2OSiH2] → HOSiH2OSiH2OSiH2OH", "ωB97M-V": 101.9, "PW6B95-D3(BJ)": 102.8, "PBE0-D3(BJ)": 96.8, "r²SCAN-D4": 94.7}, {"member": "a siloxane ring of two Si (silica, as cyclo[OSiH2OSiH2]), at its Si–O: H2O + cyclo[OSiH2OSiH2] → HOSiH2OSiH2OH", "ωB97M-V": 42.5, "PW6B95-D3(BJ)": 43.7, "PBE0-D3(BJ)": 37.1, "r²SCAN-D4": 32.8}, {"member": "an amino group (silicon nitride, as Si(NH2)4), at its Si–NH2: H2O + Si(NH2)4 → NH3 + Si(OH)(NH2)3", "ωB97M-V": 71.2, "PW6B95-D3(BJ)": 71.4, "PBE0-D3(BJ)": 64.7, "r²SCAN-D4": 59.8}, {"member": "an amino group on oxide (silicon oxynitride, as Si(NH2)(OSiH3)3), at its Si–NH2: H2O + Si(NH2)(OSiH3)3 → NH3 + Si(OH)(OSiH3)3", "note": "The highest saddle is also held by another of the model's groups (O–Si 2.03 Å, order 0.48). Unless that is a neighbouring group of the site itself, a surface may not offer it, so the saddle may lie too low.", "ωB97M-V": 81.1, "PW6B95-D3(BJ)": 78.8, "PBE0-D3(BJ)": 80.0, "r²SCAN-D4": 76.6}, {"member": "an oxygen vacancy, which is an Si–Si bond (silica, as Si(OH)3(Si(OH)3)), at its Si–Si(OH)3: H2O + Si(OH)3(Si(OH)3) → SiH(OH)3 + Si(OH)4", "ωB97M-V": 114.8, "PW6B95-D3(BJ)": 117.9, "PBE0-D3(BJ)": 116.4, "r²SCAN-D4": 111.7}], "agreement": {"margin": 4.0, "all methods": {"on_each_member's_sign": {"agree": 15, "disagree": 0}, "on_each_pair's_order": {"agree": 97, "disagree": 0, "too_close_to_tell": 8}}, "PW6B95-D3(BJ) against ωB97M-V": {"on_each_member's_sign": {"agree": 15, "disagree": 0}, "on_each_pair's_order": {"agree": 100, "disagree": 0, "too_close_to_tell": 5}, "mean_difference": 0.92, "mean_absolute_difference_as_percent_of_the_mean_size": 1.2, "mean_absolute_difference_in_changes_between_members_as_percent_of_their_mean_size": 2.8}, "PBE0-D3(BJ) against ωB97M-V": {"on_each_member's_sign": {"agree": 15, "disagree": 0}, "on_each_pair's_order": {"agree": 98, "disagree": 0, "too_close_to_tell": 7}, "mean_difference": -3.51, "mean_absolute_difference_as_percent_of_the_mean_size": 3.9, "mean_absolute_difference_in_changes_between_members_as_percent_of_their_mean_size": 6.3}, "r²SCAN-D4 against ωB97M-V": {"on_each_member's_sign": {"agree": 15, "disagree": 0}, "on_each_pair's_order": {"agree": 98, "disagree": 0, "too_close_to_tell": 7}, "mean_difference": -9.07, "mean_absolute_difference_as_percent_of_the_mean_size": 8.4, "mean_absolute_difference_in_changes_between_members_as_percent_of_their_mean_size": 9.3}}}]}